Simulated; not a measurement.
{"series": "Pairs of P on a site of Si with a defect on a site of Hf in zircon-type HfSiO4, at the charge -1", "what_changes": "the partner", "about": "These values are gathered from the members' own records, and the series may have further members that aren't given here. A pair of members is compared in the methods that have both. The methods disagree on it if two put it in opposite orders, each by more than any stated margin, and it's otherwise too close to tell if one is within that margin. Signs are counted likewise. A percentage is null where the mean size is within the margin. Agreement between methods doesn't show that they're right.", "quantities": [{"quantity": "the relaxation volume with the Fermi level tied to the valence band's edge, in Å³", "methods_and_checks": ["Plane-wave PAW DFT, from supercells' stresses, with each method on its own lattice. Against measurements, and as a share of their mean size, HSE06 missed the volumes of 12 dopants in Si, Ge, GaAs and diamond by 20% on average, the pressure shifts of 16 levels in Si, Ge, GaAs and InP by 19%, and the traceless dipoles of 6 defects in Si and diamond by 26%, with every clear sign right. Most of those levels' shifts are largely the band's own. No other host was checked, and so no oxide or nitride."], "members": [{"member": "Si on a site of Hf", "HSE06": 7.6, "DD-r²SCAN": 7.3, "r²SCAN": 7.4}, {"member": "Ti on a site of Hf", "HSE06": 3.3, "DD-r²SCAN": 3.1, "r²SCAN": 2.7}, {"member": "a vacancy of Hf", "HSE06": 4.6, "DD-r²SCAN": 3.2, "r²SCAN": 3.3}], "agreement": {"margin": 0.7, "all methods": {"on_each_member's_sign": {"agree": 3, "disagree": 0}, "on_each_pair's_order": {"agree": 2, "disagree": 0, "too_close_to_tell": 1}}, "DD-r²SCAN against HSE06": {"on_each_member's_sign": {"agree": 3, "disagree": 0}, "on_each_pair's_order": {"agree": 2, "disagree": 0, "too_close_to_tell": 1}, "mean_difference": -0.633, "mean_absolute_difference_as_percent_of_the_mean_size": 12.3, "mean_absolute_difference_in_changes_between_members_as_percent_of_their_mean_size": 27.9}, "r²SCAN against HSE06": {"on_each_member's_sign": {"agree": 3, "disagree": 0}, "on_each_pair's_order": {"agree": 2, "disagree": 0, "too_close_to_tell": 1}, "mean_difference": -0.7, "mean_absolute_difference_as_percent_of_the_mean_size": 13.5, "mean_absolute_difference_in_changes_between_members_as_percent_of_their_mean_size": 25.6}}}]}